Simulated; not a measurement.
{"material": "I-42d CuBS₂(110) on P4/nmm LaCuOS(001)", "family": "junctions of semiconductors and insulators", "design": {"substrate": "LaCuOS", "film": "CuBS2", "fit": 1}, "method": "One abrupt interface between two stoichiometric slabs in vacuum, at 0 K, with the film strained to the substrate. Indices are on the axes of each space group's standard setting. Each crystal was relaxed beforehand in r²SCAN+rVV10 in VASP. The learned potential PET-MAD ranked its faces and endings, and with D3 chose the arrangement, and but for magnetic metals and some other magnets set the film's thinning and inner displacements and each slab's far face, which DFT holds as they are. r²SCAN+rVV10 in our DFT code (PAW, 480 eV, dipole correction) relaxed up to 6 Å on each side of the interface, and the same atoms of each slab alone, for up to three pairs of endings. The values are those of the pair with the highest work of separation less the cost of its two cuts, which is the potential's less what the bare slabs gain in DFT. Band edges are those of the unstrained bulk crystals in HSE06, plus any spin–orbit shift from r²SCAN in VASP, lined up by the atoms' potentials in each slab's middle, and followed to the interface along any field there.", "check_against_measurements": {"summary": "The valence offsets were compared with published measurements on 103 pairs, whatever face was measured, and the conduction offsets on 40, many of them derived from measured gaps. They were 0.91 and 0.93 eV off (root mean square). Half of the valence offsets were within 0.38 eV, but 19 missed by over 1 eV, and the worst by 3.9 eV. Sorted afterwards, those with a face that is said to be made neutral by a partly filled plane, or with a warning of a field, did no better than predicting no change, and those with a gap of over 6 eV were about 1.2 eV off. The work and the dipole are unchecked. About a fifth of the library was added after this comparison: most of its magnets, ordered alloys and semimetals, every crystal of over 24 atoms, and those with Pr, Nd or a noble gas.", "properties": {"valence offset": {"bar": "missed, with a mean error in a change of 0.92 eV, against a bar of 0.35 and 1.76 for predicting no change", "least_change_taken_as_resolved": "0.95 eV"}, "conduction offset": {"bar": "missed, with a mean error in a change of 0.70 eV, against a bar of 0.35 and 1.42 for predicting no change", "least_change_taken_as_resolved": "0.95 eV"}}}, "known_limit": "Our DFT code often warns that a k-mesh, which is shifted off Γ, lacks the crystal's symmetry. For 107 bulk crystals with that warning, the HSE06 gaps were within 0.1 eV of VASP's. Its effect on the slabs is untested.", "warnings": ["Nothing tests how far the two crystals would react in time, or whether this interface could be grown. Other faces, endings or oxygen contents can give very different values."], "caution": "Some of these results are doubtful; see the notes after them.", "substrate": {"formula": "LaCuOS", "space_group": "P4/nmm", "lattice_lengths_A": [3.965, 3.965, 8.464], "face": "(001)", "cells_in_the_ending": 1, "outer_planes_before_relaxing": "Cu, S at 1.3 Å, La at 3.0 Å (the cut goes through a plane of Cu₂, and leaves it partly filled, with Cu)", "on_the_relaxed_bare_face": "each element's outermost atom lies at a depth of 0.0 Å for Cu, 0.8 Å for S, 2.5 Å for La and 3.8 Å for O", "hse06_gap_eV": 2.86, "r2scan_rvv10_gap_without_spin_orbit_coupling_eV": 1.91, "spin_orbit_coupling_included": true, "bare_ionisation_energy_eV": 5.01, "bare_electron_affinity_eV": 2.15}, "film": {"formula": "CuBS2", "space_group": "I-42d", "lattice_lengths_A": [4.974, 4.974, 9.012], "face": "(110)", "cells_in_the_ending": 1, "outer_planes_before_relaxing": "CuBS, S at 0.4 Å, CuBS at 1.9 Å, S at 2.1 Å", "on_the_relaxed_bare_face": "each element's outermost atom lies at a depth of 0.0 Å for S, 0.8 Å for Cu and 1.0 Å for B", "note": "The lattice lengths are the unstrained crystal's, and the bare levels the strained film's.", "hse06_gap_eV": 2.74, "r2scan_rvv10_gap_without_spin_orbit_coupling_eV": 1.91, "spin_orbit_coupling_included": true, "bare_ionisation_energy_eV": 6.0, "bare_electron_affinity_eV": 3.26}, "fit": "3 cells of CuBS₂(110) on 6 of LaCuOS(001), with [001] along [120], in 94.3 Å² and 276 atoms; the film is strained by +4.0% and −4.7% in the plane and +0.7% along its normal", "values": {"valence_offset_eV": -0.6, "conduction_offset_eV": -0.72, "work_of_separation_J_per_m2": 0.75, "shortest_distance_across_A": 2.18, "interface_dipole_eV": 0.39, "alignment": "staggered (type II), with the lower conduction edge in CuBS₂ and the higher valence edge in LaCuOS"}, "standard_errors": {}, "definitions": {"valence_offset_eV": "The film's valence edge less the substrate's.", "conduction_offset_eV": "The film's conduction edge less the substrate's.", "work_of_separation_J_per_m2": "The energy to part the interface into two relaxed slabs, with the film still strained.", "shortest_distance_across_A": "The shortest distance between an atom of the substrate and one of the film.", "interface_dipole_eV": "How far joining raises the film's levels against the substrate's, from where a common vacuum level puts them."}, "search": ["the learned potential PET-MAD, with D3's dispersion, relaxed 32 placings, and has a work of separation of 0.84 J/m² for this one", "LaCuOS ends, before relaxing and in one cell of its face, in Cu, S at 1.3 Å, La at 3.0 Å (the cut goes through a plane of Cu₂, and leaves it partly filled, with Cu)", "CuBS₂ ends, before relaxing and in one cell of its face, in CuBS, S at 0.4 Å, CuBS at 1.9 Å, S at 2.1 Å"], "other_endings": [], "bonding": "shortest distance across 2.18 Å (Cu–S, the film's atom first); contacts within 1.17 times their covalent radii and 0.7 Å of both atoms' shortest: Cu–S 2.1 per nm² at 2.18–2.26 Å, S–Cu 5.3 per nm² at 2.27–2.39 Å, Cu–Cu 4.2 per nm² at 2.51–2.84 Å", "structure": {"cell_A": [[3.965, 7.929, 0.0], [-7.929, 7.929, 0.0], [0.0, 0.0, 60.48]], "symbols": "Cu S La O O La S Cu Cu S La O O La S Cu Cu S La O O La S Cu Cu S La O O La S Cu Cu S La O O La S Cu Cu S La O O La S Cu Cu S La O O La S Cu Cu S La O O La S Cu Cu S La O O La S Cu Cu S La O O La S Cu Cu S La O O La S Cu Cu S La O O La S Cu Cu S La O O La S Cu Cu S La O O La S Cu Cu S La O O La S Cu Cu S La O O La S Cu Cu S La O O La S Cu Cu S La O O La S Cu S Cu B S S Cu B S S Cu B S S Cu B S S Cu B S S Cu B S S Cu B S S Cu B S S Cu B S S Cu B S S Cu B S S Cu B S S Cu B S S Cu B S S Cu B S S Cu B S S Cu B S S Cu B S S Cu B S S Cu B S S Cu B S S Cu B S S Cu B S S Cu B S S Cu B S S Cu B S S Cu B S S Cu B S S Cu B S S Cu B S S Cu B S S Cu B S S Cu B S", "substrate_atoms": 144, "positions_from_the_learned_potential_A": [[-0.01, 11.88, 7.8], [-3.96, 5.94, 8.59], [-1.98, 3.97, 10.34], [-3.96, 3.96, 11.58], [-1.98, 5.95, 11.6], [-3.96, 5.95, 12.86], [-1.98, 3.96, 14.45], [-3.96, 3.96, 15.8], [-1.98, 5.95, 15.8], [-3.96, 5.95, 17.15], [-1.98, 3.96, 18.76], [-3.96, 3.96, 20.03], [-1.98, 5.95, 20.03], [-3.96, 5.95, 21.3], [-1.98, 3.96, 22.91], [-3.96, 3.96, 24.26], [-1.98, 5.95, 24.26], [-3.96, 5.95, 25.61], [-2.01, 3.96, 27.24], [-0.02, 11.9, 28.53], [-2.02, 5.94, 28.5], [-3.98, 5.96, 29.8], [-1.99, 3.9, 31.43], [-2.04, 5.92, 32.33], [-3.97, 7.92, 7.8], [-3.96, 9.9, 8.59], [-1.98, 7.93, 10.34], [-3.96, 7.93, 11.58], [-1.98, 9.91, 11.6], [-3.96, 9.91, 12.86], [-1.98, 7.93, 14.45], [-3.96, 7.93, 15.8], [-1.98, 9.91, 15.8], [-3.96, 9.91, 17.15], [-1.98, 7.93, 18.76], [-3.96, 7.93, 20.03], [-1.98, 9.91, 20.03], [-3.96, 9.91, 21.3], [-1.98, 7.93, 22.91], [-3.96, 7.93, 24.26], [-1.98, 9.91, 24.26], [-3.96, 9.91, 25.61], [-2.01, 7.94, 27.26], [-3.97, 7.93, 28.52], [-1.99, 9.92, 28.54], [-3.97, 9.91, 29.82], [-1.89, 7.91, 31.38], [-1.79, 9.75, 32.6], [-3.97, 11.88, 7.8], [-3.96, 13.87, 8.59], [-1.98, 11.89, 10.34], [-3.96, 11.89, 11.58], [-5.95, 5.95, 11.6], [-3.96, 13.88, 12.86], [-1.98, 11.89, 14.45], [-3.96, 11.89, 15.8], [-1.98, 13.88, 15.8], [-3.96, 13.88, 17.15], [-1.98, 11.89, 18.76], [-3.96, 11.89, 20.03], [-1.98, 13.88, 20.03], [-3.96, 13.88, 21.3], [-1.98, 11.89, 22.91], [-3.96, 11.89, 24.26], [-1.98, 13.88, 24.26], [-3.96, 13.88, 25.61], [-1.98, 11.89, 27.27], [-3.94, 11.89, 28.51], [-5.93, 5.95, 28.53], [-3.97, 13.9, 29.75], [-2.06, 11.88, 31.71], [-2.1, 13.94, 32.63], [3.96, 7.92, 7.8], [0.0, 1.97, 8.59], [-5.94, 7.93, 10.34], [-7.93, 7.93, 11.58], [-5.95, 9.91, 11.6], [0.0, 1.98, 12.86], [-5.95, 7.93, 14.45], [0.0, 0.0, 15.8], [-5.95, 9.91, 15.8], [-0.0, 1.98, 17.15], [-5.95, 7.93, 18.76], [0.0, 0.0, 20.03], [-5.95, 9.91, 20.03], [-0.0, 1.98, 21.3], [-5.95, 7.93, 22.91], [0.0, 0.0, 24.26], [-5.95, 9.91, 24.26], [-0.0, 1.98, 25.61], [-5.93, 7.94, 27.25], [-7.9, 7.94, 28.44], [-5.92, 9.92, 28.51], [0.01, 1.99, 29.76], [-5.96, 8.01, 31.48], [-5.92, 9.97, 32.53], [-0.01, 3.95, 7.8], [0.0, 5.94, 8.59], [-5.94, 11.89, 10.34], [0.0, 3.96, 11.58], [1.98, 5.95, 11.6], [0.0, 5.95, 12.86], [1.98, 3.96, 14.45], [-0.0, 3.96, 15.8], [1.98, 5.95, 15.8], [0.0, 5.95, 17.15], [1.98, 3.96, 18.76], [-0.0, 3.96, 20.03], [1.98, 5.95, 20.03], [0.0, 5.95, 21.3], [1.98, 3.96, 22.91], [-0.0, 3.96, 24.26], [1.98, 5.95, 24.26], [0.0, 5.95, 25.61], [-5.93, 11.89, 27.25], [-0.01, 3.96, 28.42], [2.0, 5.95, 28.45], [-0.01, 5.94, 29.71], [1.88, 3.98, 31.28], [1.95, 5.99, 32.1], [-0.01, 7.92, 7.8], [0.0, 9.9, 8.59], [1.98, 7.93, 10.34], [0.0, 7.93, 11.58], [-1.98, 1.98, 11.6], [0.0, 9.91, 12.86], [1.98, 7.93, 14.45], [-0.0, 7.93, 15.8], [1.98, 9.91, 15.8], [-0.0, 9.91, 17.15], [1.98, 7.93, 18.76], [-0.0, 7.93, 20.03], [1.98, 9.91, 20.03], [-0.0, 9.91, 21.3], [1.98, 7.93, 22.91], [-0.0, 7.93, 24.26], [1.98, 9.91, 24.26], [-0.0, 9.91, 25.61], [1.99, 7.93, 27.23], [-0.01, 7.93, 28.43], [1.97, 9.92, 28.48], [0.01, 9.88, 29.77], [2.05, 7.95, 31.17], [1.99, 9.88, 32.42], [-4.53, 11.14, 52.68], [1.8, 4.56, 51.86], [-2.98, 11.18, 51.8], [-0.47, 4.44, 52.08], [0.37, 1.85, 50.62], [-5.21, 10.2, 50.72], [-3.29, 14.03, 50.43], [2.7, 5.76, 50.19], [0.06, 4.42, 48.87], [-2.7, 11.43, 48.57], [1.99, 4.82, 48.66], [-4.96, 11.12, 48.52], [2.32, 5.84, 47.07], [-3.36, 14.08, 46.96], [-5.26, 10.1, 46.89], [0.73, 1.79, 46.69], [-4.56, 11.04, 45.33], [1.93, 4.84, 45.06], [-2.62, 11.42, 45.13], [-0.32, 4.51, 44.95], [0.34, 1.87, 43.52], [-5.34, 10.12, 43.42], [-3.28, 14.07, 43.35], [2.71, 5.76, 43.15], [0.07, 4.43, 41.79], [-2.7, 11.44, 41.52], [2.0, 4.82, 41.59], [-4.95, 11.12, 41.41], [2.32, 5.84, 39.98], [-3.36, 14.08, 39.88], [-5.26, 10.1, 39.81], [0.73, 1.79, 39.61], [-4.55, 11.06, 38.26], [1.92, 4.83, 37.96], [-2.61, 11.43, 38.04], [-0.32, 4.52, 37.88], [0.32, 1.87, 36.49], [1.2, 7.7, 36.31], [-3.33, 14.01, 36.28], [2.63, 5.84, 36.03], [0.09, 4.25, 34.68], [-2.78, 11.7, 33.87], [1.97, 4.4, 35.05], [-4.92, 11.12, 34.23], [2.08, 8.5, 52.68], [0.48, 9.85, 51.86], [-0.34, 0.61, 51.8], [-1.79, 9.72, 52.08], [-0.95, 7.14, 50.62], [1.4, 7.55, 50.72], [-0.65, 3.46, 50.43], [-2.59, 3.12, 50.19], [-1.26, 9.71, 48.87], [-0.06, 0.86, 48.57], [0.67, 10.1, 48.66], [1.65, 8.47, 48.52], [-2.96, 3.19, 47.07], [-0.72, 3.51, 46.96], [1.34, 7.46, 46.89], [-0.59, 7.08, 46.69], [2.05, 8.4, 45.33], [0.61, 10.12, 45.06], [0.02, 0.85, 45.13], [-1.64, 9.8, 44.95], [-0.98, 7.16, 43.52], [1.26, 7.48, 43.42], [-0.64, 3.5, 43.35], [-2.58, 3.11, 43.15], [-1.25, 9.72, 41.79], [-0.06, 0.87, 41.52], [0.68, 10.1, 41.59], [1.66, 8.48, 41.41], [-2.96, 3.19, 39.98], [-0.72, 3.51, 39.88], [1.34, 7.46, 39.81], [-0.59, 7.08, 39.61], [2.06, 8.41, 38.27], [0.6, 10.11, 37.96], [0.04, 0.84, 38.08], [-1.65, 9.8, 37.89], [-1.01, 7.16, 36.46], [-4.09, 5.09, 36.19], [-0.67, 3.48, 36.3], [-2.62, 3.24, 36.09], [-1.17, 9.74, 34.81], [-0.09, 0.72, 34.59], [0.7, 9.72, 35.13], [1.69, 8.53, 34.21], [-3.2, 5.86, 52.68], [-4.8, 7.2, 51.86], [-1.66, 5.9, 51.8], [-3.11, 15.01, 52.08], [-2.27, 12.43, 50.62], [-3.89, 4.91, 50.72], [-1.97, 8.74, 50.43], [-3.91, 8.41, 50.19], [-6.55, 7.06, 48.87], [-1.38, 6.14, 48.57], [-4.62, 7.46, 48.66], [-3.64, 5.83, 48.52], [-4.29, 8.48, 47.07], [-2.04, 8.8, 46.96], [-3.94, 4.82, 46.89], [-1.91, 12.36, 46.69], [-3.24, 5.76, 45.33], [-4.68, 7.48, 45.06], [-1.3, 6.14, 45.13], [-6.93, 7.16, 44.95], [-2.3, 12.44, 43.52], [-4.02, 4.83, 43.42], [-1.96, 8.78, 43.35], [-3.9, 8.4, 43.15], [-6.54, 7.08, 41.79], [-1.38, 6.16, 41.52], [-4.6, 7.46, 41.59], [-3.63, 5.84, 41.41], [-4.29, 8.48, 39.98], [-2.04, 8.8, 39.88], [-3.94, 4.82, 39.81], [-1.91, 12.36, 39.61], [-3.24, 5.76, 38.24], [-4.69, 7.46, 37.95], [-1.3, 6.14, 38.07], [-6.93, 7.13, 37.86], [-2.36, 12.39, 36.38], [-5.4, 10.35, 36.29], [-2.0, 8.79, 36.28], [-3.94, 8.52, 36.07], [-6.49, 6.99, 34.72], [-1.5, 5.86, 34.73], [-4.57, 7.11, 35.07], [-3.66, 5.91, 34.08]], "relaxed_positions_A": [[-0.01, 11.88, 7.8], [-3.96, 5.94, 8.59], [-1.98, 3.97, 10.34], [-3.96, 3.96, 11.58], [-1.98, 5.95, 11.6], [-3.96, 5.95, 12.86], [-1.98, 3.96, 14.45], [-3.96, 3.96, 15.8], [-1.98, 5.95, 15.8], [-3.96, 5.95, 17.15], [-1.98, 3.96, 18.76], [-3.96, 3.96, 20.03], [-1.98, 5.95, 20.03], [-3.96, 5.95, 21.3], [-1.98, 3.96, 22.91], [-3.96, 3.96, 24.26], [-1.98, 5.95, 24.26], [-3.96, 5.95, 25.61], [-1.98, 3.97, 27.24], [-0.0, 11.9, 28.53], [-1.99, 5.95, 28.51], [-3.96, 5.97, 29.78], [-1.97, 3.92, 31.48], [-2.06, 5.94, 32.39], [-3.97, 7.92, 7.8], [-3.96, 9.9, 8.59], [-1.98, 7.93, 10.34], [-3.96, 7.93, 11.58], [-1.98, 9.91, 11.6], [-3.96, 9.91, 12.86], [-1.98, 7.93, 14.45], [-3.96, 7.93, 15.8], [-1.98, 9.91, 15.8], [-3.96, 9.91, 17.15], [-1.98, 7.93, 18.76], [-3.96, 7.93, 20.03], [-1.98, 9.91, 20.03], [-3.96, 9.91, 21.3], [-1.98, 7.93, 22.91], [-3.96, 7.93, 24.26], [-1.98, 9.91, 24.26], [-3.96, 9.91, 25.61], [-1.98, 7.94, 27.22], [-3.95, 7.93, 28.5], [-1.97, 9.91, 28.52], [-3.94, 9.89, 29.78], [-1.92, 7.94, 31.47], [-1.83, 9.82, 32.66], [-3.97, 11.88, 7.8], [-3.96, 13.87, 8.59], [-1.98, 11.89, 10.34], [-3.96, 11.89, 11.58], [-5.95, 5.95, 11.6], [-3.96, 13.88, 12.86], [-1.98, 11.89, 14.45], [-3.96, 11.89, 15.8], [-1.98, 13.88, 15.8], [-3.96, 13.88, 17.15], [-1.98, 11.89, 18.76], [-3.96, 11.89, 20.03], [-1.98, 13.88, 20.03], [-3.96, 13.88, 21.3], [-1.98, 11.89, 22.91], [-3.96, 11.89, 24.26], [-1.98, 13.88, 24.26], [-3.96, 13.88, 25.61], [-1.97, 11.89, 27.24], [-3.94, 11.9, 28.51], [-5.92, 5.96, 28.5], [-3.94, 13.93, 29.71], [-1.95, 11.88, 31.7], [-2.11, 13.95, 32.64], [3.96, 7.92, 7.8], [0.0, 1.97, 8.59], [-5.94, 7.93, 10.34], [-7.93, 7.93, 11.58], [-5.95, 9.91, 11.6], [0.0, 1.98, 12.86], [-5.95, 7.93, 14.45], [0.0, 0.0, 15.8], [-5.95, 9.91, 15.8], [0.0, 1.98, 17.15], [-5.95, 7.93, 18.76], [0.0, 0.0, 20.03], [-5.95, 9.91, 20.03], [0.0, 1.98, 21.3], [-5.95, 7.93, 22.91], [0.0, 0.0, 24.26], [-5.95, 9.91, 24.26], [0.0, 1.98, 25.61], [-5.92, 7.95, 27.2], [-7.9, 7.95, 28.43], [-5.92, 9.92, 28.51], [0.02, 1.98, 29.76], [-5.95, 8.0, 31.52], [-5.87, 9.9, 32.66], [-0.01, 3.95, 7.8], [0.0, 5.94, 8.59], [-5.94, 11.89, 10.34], [0.0, 3.96, 11.58], [1.98, 5.95, 11.6], [0.0, 5.95, 12.86], [1.98, 3.96, 14.45], [0.0, 3.96, 15.8], [1.98, 5.95, 15.8], [0.0, 5.95, 17.15], [1.98, 3.96, 18.76], [0.0, 3.96, 20.03], [1.98, 5.95, 20.03], [0.0, 5.95, 21.3], [1.98, 3.96, 22.91], [0.0, 3.96, 24.26], [1.98, 5.95, 24.26], [0.0, 5.95, 25.61], [-5.93, 11.9, 27.23], [0.01, 3.98, 28.48], [2.0, 5.96, 28.47], [-0.0, 5.97, 29.74], [1.93, 4.0, 31.43], [2.09, 6.03, 32.2], [-0.01, 7.92, 7.8], [0.0, 9.9, 8.59], [1.98, 7.93, 10.34], [0.0, 7.93, 11.58], [-1.98, 1.98, 11.6], [0.0, 9.91, 12.86], [1.98, 7.93, 14.45], [0.0, 7.93, 15.8], [1.98, 9.91, 15.8], [0.0, 9.91, 17.15], [1.98, 7.93, 18.76], [0.0, 7.93, 20.03], [1.98, 9.91, 20.03], [0.0, 9.91, 21.3], [1.98, 7.93, 22.91], [0.0, 7.93, 24.26], [1.98, 9.91, 24.26], [0.0, 9.91, 25.61], [1.99, 7.94, 27.2], [0.0, 7.94, 28.46], [1.99, 9.92, 28.49], [0.02, 9.9, 29.77], [2.08, 7.97, 31.24], [2.0, 9.88, 32.48], [-4.55, 11.12, 52.81], [1.78, 4.54, 51.99], [-3.0, 11.16, 51.94], [-0.49, 4.41, 52.22], [0.35, 1.83, 50.76], [-5.23, 10.17, 50.85], [-3.32, 14.01, 50.57], [2.67, 5.74, 50.33], [0.04, 4.4, 49.01], [-2.72, 11.41, 48.71], [1.97, 4.79, 48.8], [-4.98, 11.09, 48.65], [2.3, 5.81, 47.2], [-3.38, 14.06, 47.1], [-5.29, 10.08, 47.03], [0.71, 1.77, 46.82], [-4.58, 11.02, 45.47], [1.91, 4.81, 45.2], [-2.64, 11.4, 45.27], [-0.34, 4.49, 45.09], [0.32, 1.85, 43.66], [-5.36, 10.1, 43.56], [-3.3, 14.04, 43.49], [2.69, 5.73, 43.28], [0.05, 4.41, 41.93], [-2.72, 11.42, 41.66], [1.98, 4.79, 41.73], [-4.97, 11.1, 41.55], [2.3, 5.81, 40.12], [-3.38, 14.06, 40.02], [-5.29, 10.08, 39.94], [0.71, 1.77, 39.74], [-4.57, 11.03, 38.4], [1.89, 4.81, 38.1], [-2.61, 11.42, 38.17], [-0.34, 4.49, 38.02], [0.3, 1.83, 36.61], [1.21, 7.66, 36.35], [-3.35, 13.95, 36.39], [2.61, 5.78, 36.16], [0.05, 4.21, 34.82], [-3.99, 12.02, 32.46], [1.93, 4.3, 35.2], [-4.93, 11.06, 34.36], [2.06, 8.48, 52.81], [0.46, 9.82, 51.99], [-0.36, 0.59, 51.94], [-1.81, 9.7, 52.22], [-0.97, 7.12, 50.76], [1.38, 7.53, 50.85], [-0.67, 3.43, 50.57], [-2.61, 3.1, 50.33], [-1.28, 9.68, 49.01], [-0.08, 0.83, 48.71], [0.65, 10.08, 48.8], [1.63, 8.45, 48.65], [-2.98, 3.17, 47.2], [-0.74, 3.49, 47.1], [1.32, 7.44, 47.03], [-0.61, 7.05, 46.82], [2.03, 8.38, 45.47], [0.58, 10.1, 45.2], [0.0, 0.83, 45.27], [-1.66, 9.78, 45.09], [-1.0, 7.13, 43.66], [1.24, 7.45, 43.56], [-0.66, 3.47, 43.49], [-2.6, 3.09, 43.28], [-1.28, 9.7, 41.93], [-0.08, 0.85, 41.66], [0.66, 10.08, 41.73], [1.64, 8.46, 41.55], [-2.98, 3.17, 40.12], [-0.74, 3.49, 40.02], [1.32, 7.44, 39.94], [-0.61, 7.05, 39.74], [2.04, 8.37, 38.38], [0.56, 10.09, 38.12], [0.01, 0.8, 38.2], [-1.67, 9.77, 38.02], [-1.02, 7.14, 36.59], [-4.11, 5.03, 36.23], [-0.71, 3.45, 36.43], [-2.65, 3.18, 36.23], [-1.2, 9.7, 34.91], [-0.12, 0.65, 34.73], [0.66, 9.65, 35.24], [1.67, 8.51, 34.26], [-3.23, 5.84, 52.81], [-4.82, 7.18, 51.99], [-1.68, 5.87, 51.94], [-3.14, 14.98, 52.22], [-2.29, 12.4, 50.76], [-3.91, 4.89, 50.85], [-1.99, 8.72, 50.57], [-3.93, 8.38, 50.33], [-6.57, 7.04, 49.01], [-1.4, 6.12, 48.71], [-4.64, 7.44, 48.8], [-3.66, 5.81, 48.65], [-4.31, 8.46, 47.2], [-2.06, 8.77, 47.1], [-3.96, 4.79, 47.03], [-1.94, 12.34, 46.82], [-3.26, 5.73, 45.47], [-4.7, 7.46, 45.2], [-1.32, 6.12, 45.27], [-6.95, 7.13, 45.09], [-2.32, 12.42, 43.66], [-4.04, 4.81, 43.56], [-1.98, 8.76, 43.49], [-3.92, 8.38, 43.28], [-6.56, 7.05, 41.93], [-1.4, 6.13, 41.66], [-4.62, 7.44, 41.73], [-3.65, 5.81, 41.55], [-4.31, 8.46, 40.12], [-2.06, 8.77, 40.02], [-3.96, 4.79, 39.94], [-1.94, 12.34, 39.74], [-3.26, 5.72, 38.36], [-4.73, 7.44, 38.11], [-1.32, 6.11, 38.19], [-6.96, 7.1, 37.99], [-2.38, 12.34, 36.52], [-5.4, 10.29, 36.41], [-2.01, 8.77, 36.39], [-3.97, 8.45, 36.21], [-6.52, 6.91, 34.81], [-1.52, 5.85, 34.83], [-4.61, 7.03, 35.18], [-3.65, 5.9, 34.16]], "largest_force_eV_per_A": 0.055}, "notes_on_the_results": {"warnings": ["LaCuOS's bare levels, and so the dipole, are those of its partly filled plane, and may be far from a real surface's. So may the line-up, where the crystals hardly bond.", "The joined cell has rearranged, moving an atom of Cu in CuBS₂ by 2.5 Å, and another search could end elsewhere.", "The crystals have begun to react or mix, and the values include that. These atoms have lost at least half of their shortest bonds to their own crystal, and are bonded to the other: 1 Cu of CuBS₂ (from S to S)."]}, "run_times": ["structure search with the learned potential PET-MAD and D3 (276 atoms): 511 s on 16 vCPUs (Intel Xeon).", "r²SCAN+rVV10 potentials and edges of a bulk crystal in our DFT code, 2 runs (8 atoms): 4 to 5 s each on 16 vCPUs (AMD EPYC).", "HSE06 band edges of a bulk crystal in our DFT code, 2 runs (8 atoms): 9 s each on 16 vCPUs (AMD EPYC).", "r²SCAN+rVV10 relaxation of a slab in our DFT code, 4 runs (132 to 276 atoms): 90 to 3,729 s each on 16 vCPUs (Intel Xeon).", "r²SCAN+rVV10 single point of a slab in our DFT code (276 atoms): 512 s on 60 vCPUs (Intel Xeon).", "r²SCAN+rVV10 single point of a slab in our DFT code, 2 runs (132 to 144 atoms): 89 to 206 s each on 16 vCPUs (Intel Xeon)."]}